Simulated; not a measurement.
{"material": "Pnma TiSi(110) on P6₃/mmc K₃Bi(10-11)", "family": "metals on semiconductors and insulators", "design": {"substrate": "K3Bi", "film": "TiSi", "fit": 1}, "method": "One abrupt interface between two stoichiometric slabs in vacuum, at 0 K, with the film strained to the substrate. Indices are on the axes of each space group's standard setting. Each crystal was relaxed beforehand in r²SCAN+rVV10 in VASP. The learned potential PET-MAD ranked its faces and endings, and with D3 chose the arrangement, and but for magnetic metals and some other magnets set the film's thinning and inner displacements and each slab's far face, which DFT holds as they are. r²SCAN+rVV10 in our DFT code (PAW, 480 eV, dipole correction) relaxed up to 6 Å on each side of the interface, and the same atoms of each slab alone, for up to three pairs of endings. The values are those of the pair with the highest work of separation less the cost of its two cuts, which is the potential's less what the bare slabs gain in DFT. Band edges are those of the unstrained bulk crystals in HSE06, plus any spin–orbit shift, lined up by the atoms' potentials in each slab's middle, and followed to the interface along any field there. The spin–orbit shifts of K₃Bi are HSE06's own, on that build. They're how far the whole zone's edges move, against the mean potential, when the coupling is turned on.", "check_against_measurements": {"summary": "The barriers were compared with published measurements on 249 pairs, whatever face was measured and with a pair's two barriers related by its measured gap, and were 0.45 eV off for electrons and 0.53 for holes (root mean square), with the largest misses on wide gaps. Their differences between two substrates under one metal beat predicting none, though for electrons only narrowly without the gaps of over 5 eV, but those between two metals on one substrate didn't: they were 0.44 eV off against 0.38, though 70% of those measured at 0.2 eV or more had the right sign. The works were compared with those of 62 pairs, mostly from liquid drops on ceramics or glass and then raised by 28% (the median by which the solid metals' calculated surface energies exceed their liquids' measured surface tensions), and were 0.76 J/m² too high on average, most of all on nitrides, SiC and diamond, and their differences were worse than predicting none (1.04 against 0.54 J/m²). The dipole is unchecked. Where two metals' barriers were calculated to differ by 0.65 eV or more, the measured difference was typically a third of that, so a ranking of metals is the calculation's, and may not hold in real contacts. The 25 electron barriers that were calculated at 0.6 eV or less, with 1.5 eV or more for holes, were 0.5 eV too low on average. About a fifth of the library was added after this comparison: most of its magnets, ordered alloys and semimetals, every crystal of over 24 atoms, and those with Pr, Nd or a noble gas. Eleven electron barriers with those metals, seven of them Cr's, were then 0.77 eV off, or 0.43 without Cr on BN, which was 2.2 eV too low. Three more were stopped unfinished.", "properties": {"electron barrier": {"bar": "missed, with an error in a change of substrate of 0.63 eV, against a bar of 0.40 and 1.31 for predicting no change", "least_change_taken_as_resolved": "0.65 eV"}, "hole barrier": {"bar": "missed, with an error in a change of substrate of 0.80 eV, against a bar of 0.40 and 1.71 for predicting no change", "least_change_taken_as_resolved": "0.8 eV"}}, "failed": {"a barrier's change between two metals on one substrate": "an error of 0.44 eV, against a bar of 0.40 and 0.38 for predicting no change", "work of separation": "an error in a change of 1.04 J/m², against a bar of 0.45 and 0.54 for predicting no change"}}, "known_limit": "Against measurements of liquid metals on crystals with a gap, this method's works of separation did worse than predicting no change. They are those of ideal, clean faces, and can be many times the measured ones, above all on diamond, SiC and nitrides.", "warnings": ["Nothing tests how far the two crystals would react in time, or whether this interface could be grown. Other faces, endings or oxygen contents can give very different values."], "caution": "Some of these results are doubtful; see the notes after them.", "substrate": {"formula": "K3Bi", "space_group": "P6_3/mmc", "lattice_lengths_A": [6.129, 6.129, 10.856], "face": "(10-11)", "cells_in_the_ending": 1, "outer_planes_before_relaxing": "K, K₂ at 0.8 Å, Bi at 1.6 Å, Bi at 2.4 Å", "on_the_relaxed_bare_face": "each element's outermost atom lies at a depth of 0.0 Å for K and 1.4 Å for Bi", "hse06_gap_eV": 0.06, "r2scan_rvv10_gap_without_spin_orbit_coupling_eV": 0.44, "spin_orbit_coupling_included": true, "bare_ionisation_energy_eV": 2.17, "bare_electron_affinity_eV": 2.11}, "film": {"formula": "TiSi", "space_group": "Pnma", "lattice_lengths_A": [6.5, 3.627, 4.988], "face": "(110)", "cells_in_the_ending": 1, "outer_planes_before_relaxing": "Ti, Si₂ at 0.6 Å, Ti at 1.1 Å, Ti at 1.6 Å", "on_the_relaxed_bare_face": "each element's outermost atom lies at a depth of 0.0 Å for Ti and 0.1 Å for Si", "note": "The lattice lengths are the unstrained crystal's, and the bare levels the strained film's.", "bare_work_function_eV": 4.1}, "fit": "4 cells of TiSi(110) on 2 of K₃Bi(10-11), with [1-1-2] along [1-210], in 148.1 Å² and 208 atoms; the film is strained by +2.2% and −2.4% in the plane and +0.4% along its normal", "values": {"electron_barrier_eV": -0.43, "hole_barrier_eV": 0.49, "work_of_separation_J_per_m2": 0.8, "shortest_distance_across_A": 2.84, "interface_dipole_eV": 2.42}, "standard_errors": {"electron_barrier_eV": 0.43, "hole_barrier_eV": 0.43, "interface_dipole_eV": 0.43}, "definitions": {"electron_barrier_eV": "The substrate's conduction edge less the Fermi level.", "hole_barrier_eV": "The Fermi level less the substrate's valence edge.", "work_of_separation_J_per_m2": "The energy to part the interface into two relaxed slabs, with the film still strained.", "shortest_distance_across_A": "The shortest distance between an atom of the substrate and one of the film.", "interface_dipole_eV": "How far joining raises the film's levels against the substrate's, from where a common vacuum level puts them.", "standard_errors": "Rough allowances for tied endings, a field in a slab, charge in r²SCAN's bands or a semimetal's gap on the k-mesh. They aren't statistical, and leave out the method's own error."}, "search": ["the learned potential PET-MAD, with D3's dispersion, relaxed 64 placings of 4 pairs of endings, and has a work of separation of 0.89 J/m² for this one", "K₃Bi ends, before relaxing and in one cell of its face, in K, K₂ at 0.8 Å, Bi at 1.6 Å, Bi at 2.4 Å", "TiSi ends, before relaxing and in one cell of its face, in Ti, Si₂ at 0.6 Å, Ti at 1.1 Å, Ti at 1.6 Å"], "other_endings": ["in the same DFT with K₃Bi ending in K, K₂ at 1.6 Å, Bi at 2.4 Å, which ranks 0.05 J/m² behind: electron barrier −0.41 eV, hole barrier 0.47 eV, dipole +2.44 eV and work of separation 0.79 J/m², with a bare ionisation energy of 2.13 eV for K₃Bi and Ti–Bi nearest across (its joined cell's furthest atom, of K, moved 3.67 Å; less sure, for charge in r²SCAN's own bands, a negative barrier, a rearranged joined cell, a rearranged bare slab and a slab that may have changed form)", "in the same DFT with K₃Bi ending in K, K₂ at 1.6 Å, Bi at 2.4 Å and TiSi ending in Si, Ti at 0.4 Å, Ti at 0.9 Å, Si₂ at 1.4 Å (the cut goes through a plane of Si₂, and leaves it partly filled, with Si), which ranks 0.10 J/m² behind: electron barrier −0.39 eV, hole barrier 0.45 eV, dipole +2.70 eV and work of separation 0.78 J/m², with a bare ionisation energy of 2.13 eV for K₃Bi, a bare work function of 4.38 eV for TiSi and Si–Bi nearest across (its joined cell's furthest atom, of K, moved 3.52 Å; less sure, for charge in r²SCAN's own bands, a negative barrier, a rearranged joined cell, a rearranged bare slab and a slab that may have changed form)"], "bonding": "shortest distance across 2.84 Å (Ti–Bi, the film's atom first); contacts within 1.17 times their covalent radii and 0.7 Å of both atoms' shortest: Ti–Bi 2.0 per nm² at 2.84–3.21 Å, Si–Bi 0.7 per nm² at 2.98 Å, Si–K 8.8 per nm² at 3.04–3.62 Å, Ti–K 8.8 per nm² at 3.34–4.11 Å", "structure": {"cell_A": [[-12.257, 0.0, 0.0], [-3.064, -12.084, 0.0], [0.0, 0.0, 50.4]], "symbols": "K K K Bi Bi K K K K K K Bi Bi K K K K K K Bi Bi K K K K K K Bi Bi K K K K K K Bi Bi K K K K K K Bi Bi K K K K K K Bi Bi K K K K K K Bi Bi K K K K K K Bi Bi K K K K K K Bi Bi K K K Ti Si Si Ti Ti Si Si Ti Ti Si Si Ti Ti Si Si Ti Ti Si Si Ti Ti Si Si Ti Ti Si Si Ti Ti Si Si Ti Ti Si Si Ti Ti Si Si Ti Ti Si Si Ti Ti Si Si Ti Ti Si Si Ti Ti Si Si Ti Ti Si Si Ti Ti Si Si Ti Ti Si Si Ti Ti Si Si Ti Ti Si Si Ti Ti Si Si Ti Ti Si Si Ti Ti Si Si Ti Ti Si Si Ti Ti Si Si Ti Ti Si Si Ti Ti Si Si Ti Ti Si Si Ti Ti Si Si Ti Ti Si Si Ti Ti Si Si Ti Ti Si Si Ti Ti Si Si Ti", "substrate_atoms": 80, "positions_from_the_learned_potential_A": [[-9.21, -4.62, 7.36], [-6.13, -1.07, 7.53], [-6.13, -9.49, 7.68], [-9.19, -7.75, 8.81], [-9.2, -1.23, 9.31], [-9.19, -10.81, 10.39], [-6.13, -6.74, 10.15], [-9.19, -4.5, 11.14], [-6.13, -2.13, 11.7], [-6.13, -11.76, 12.62], [-9.19, -7.74, 12.62], [-6.13, -5.33, 13.41], [-9.19, -10.99, 14.2], [-6.13, -8.58, 15.0], [-9.19, -4.55, 15.0], [-6.13, -2.15, 15.79], [-6.13, -11.84, 16.59], [-9.19, -9.43, 17.38], [-6.13, -5.41, 17.39], [-9.19, -3.0, 18.18], [-6.13, -8.65, 18.97], [-9.19, -6.25, 19.77], [-6.13, -2.22, 19.77], [-6.13, -11.9, 20.56], [-9.19, -9.51, 21.36], [-6.13, -7.1, 22.15], [-9.19, -3.08, 22.15], [-6.13, -0.67, 22.95], [-9.19, -6.32, 23.74], [-6.13, -3.92, 24.53], [-6.13, -11.98, 24.54], [-9.29, -9.61, 25.33], [-6.0, -7.49, 25.79], [-9.09, -4.63, 27.19], [-6.34, -0.47, 27.54], [-6.31, -10.55, 28.07], [-6.32, -3.65, 29.14], [-10.18, -0.42, 29.65], [-9.5, -9.5, 29.57], [-6.63, -7.09, 29.46], [-3.08, -4.62, 7.36], [-12.26, -1.07, 7.53], [-12.26, -9.49, 7.68], [-3.06, -7.75, 8.81], [-3.07, -1.23, 9.31], [-3.06, -10.81, 10.39], [-12.26, -6.74, 10.15], [-3.06, -4.5, 11.14], [-12.26, -2.13, 11.7], [-12.26, -11.76, 12.62], [-3.06, -7.74, 12.62], [-12.26, -5.33, 13.41], [-3.06, -10.99, 14.2], [-12.26, -8.58, 15.0], [-3.06, -4.55, 15.0], [-12.26, -2.15, 15.79], [-12.26, -11.84, 16.59], [-3.06, -9.43, 17.38], [-12.26, -5.41, 17.39], [-3.06, -3.0, 18.18], [-12.26, -8.65, 18.97], [-3.06, -6.25, 19.77], [-12.26, -2.22, 19.77], [-12.26, -11.9, 20.56], [-3.06, -9.51, 21.36], [-12.26, -7.1, 22.15], [-3.06, -3.08, 22.15], [-12.26, -0.67, 22.95], [-3.06, -6.32, 23.74], [-12.26, -3.92, 24.53], [-12.26, -11.98, 24.54], [-2.84, -9.61, 25.1], [-12.38, -7.05, 25.81], [-3.14, -5.44, 28.71], [-12.34, -0.85, 26.79], [-12.27, -10.22, 27.28], [-12.06, -3.97, 28.74], [-2.96, -1.96, 29.22], [-3.05, -9.79, 28.91], [-11.79, -7.41, 29.14], [-13.04, -11.51, 43.04], [-10.58, -10.7, 42.96], [-7.0, -3.6, 42.73], [-12.16, -8.75, 42.07], [-9.19, -2.58, 41.66], [-6.76, -1.64, 41.46], [-10.62, -0.57, 40.98], [-11.34, -11.82, 40.59], [-14.15, -10.23, 40.15], [-11.82, -9.42, 39.68], [-8.01, -2.25, 39.45], [-5.56, -1.33, 39.03], [-10.2, -1.23, 38.55], [-7.74, -0.29, 38.14], [-14.7, -11.28, 37.87], [-12.36, -10.44, 37.44], [-7.52, -2.83, 36.99], [-5.18, -2.02, 36.57], [-9.07, -0.9, 36.28], [-9.67, -12.05, 35.88], [-14.31, -11.94, 35.4], [-11.86, -11.02, 34.98], [-8.06, -3.87, 34.72], [-5.72, -3.06, 34.25], [-8.54, -1.46, 33.84], [-6.19, -0.64, 33.43], [-13.11, -11.6, 33.01], [-10.68, -10.7, 32.78], [-7.68, -4.52, 32.29], [-12.85, -9.63, 31.67], [-9.22, -2.56, 31.54], [-6.76, -1.85, 31.33], [-9.21, -8.48, 43.04], [-6.75, -7.68, 42.96], [-3.17, -0.58, 42.73], [-8.33, -5.73, 42.07], [-8.42, -11.64, 41.66], [-5.99, -10.7, 41.46], [-9.86, -9.64, 40.98], [-7.5, -8.8, 40.59], [-10.32, -7.21, 40.15], [-7.99, -6.4, 39.68], [-7.24, -11.31, 39.45], [-4.79, -10.39, 39.03], [-9.44, -10.29, 38.55], [-6.97, -9.36, 38.14], [-10.87, -8.26, 37.87], [-8.53, -7.42, 37.44], [-6.75, -11.89, 36.99], [-4.42, -11.07, 36.58], [-8.31, -9.96, 36.27], [-5.85, -9.03, 35.86], [-10.49, -8.92, 35.4], [-8.05, -8.0, 34.98], [-4.25, -0.82, 34.76], [-1.91, -0.02, 34.28], [-7.81, -10.52, 33.79], [-5.45, -9.71, 33.38], [-9.33, -8.57, 32.98], [-6.88, -7.67, 32.8], [-3.84, -1.5, 32.43], [-9.11, -6.6, 31.64], [-8.45, -11.74, 31.45], [-6.03, -10.79, 31.13], [-5.38, -5.46, 43.04], [-2.92, -4.66, 42.96], [-14.66, -9.65, 42.73], [-4.5, -2.71, 42.07], [-4.59, -8.62, 41.66], [-2.16, -7.68, 41.46], [-6.03, -6.62, 40.98], [-3.67, -5.77, 40.59], [-6.49, -4.19, 40.15], [-4.15, -3.38, 39.68], [-3.41, -8.29, 39.45], [-13.22, -7.37, 39.03], [-5.61, -7.27, 38.55], [-3.14, -6.34, 38.14], [-7.04, -5.24, 37.87], [-4.7, -4.4, 37.44], [-2.92, -8.87, 36.99], [-12.84, -8.05, 36.59], [-4.48, -6.94, 36.29], [-2.01, -5.99, 35.92], [-6.66, -5.91, 35.39], [-4.21, -4.98, 34.99], [-3.5, -9.9, 34.76], [-13.4, -9.09, 34.29], [-3.95, -7.51, 33.87], [-13.85, -6.63, 33.54], [-5.44, -5.61, 32.97], [-2.99, -4.64, 32.83], [-3.1, -10.52, 32.4], [-5.04, -3.66, 31.66], [-4.65, -8.55, 31.48], [-2.25, -7.75, 31.53], [-1.55, -2.44, 43.04], [-11.35, -1.64, 42.96], [-10.83, -6.63, 42.73], [-3.74, -11.77, 42.07], [-13.02, -5.6, 41.66], [-10.59, -4.66, 41.46], [-2.2, -3.6, 40.98], [-12.1, -2.75, 40.59], [-2.66, -1.17, 40.15], [-0.32, -0.36, 39.68], [-11.84, -5.27, 39.45], [-9.39, -4.35, 39.03], [-1.78, -4.25, 38.55], [-11.57, -3.31, 38.14], [-3.21, -2.22, 37.87], [-0.87, -1.38, 37.44], [-11.35, -5.85, 36.99], [-9.0, -5.04, 36.56], [-12.9, -3.91, 36.28], [-10.43, -2.99, 35.87], [-2.82, -2.87, 35.4], [-12.63, -1.95, 34.99], [-11.89, -6.86, 34.78], [-9.56, -6.07, 34.25], [-12.38, -4.46, 33.82], [-10.03, -3.67, 33.43], [-1.6, -2.54, 32.97], [-11.42, -1.62, 32.82], [-11.59, -7.49, 32.42], [-1.33, -0.54, 31.71], [-13.17, -5.54, 31.48], [-10.72, -4.64, 31.21]], "relaxed_positions_A": [[-9.21, -4.62, 7.36], [-6.13, -1.07, 7.53], [-6.13, -9.49, 7.68], [-9.19, -7.75, 8.81], [-9.2, -1.23, 9.31], [-9.19, -10.81, 10.39], [-6.13, -6.74, 10.15], [-9.19, -4.5, 11.14], [-6.13, -2.13, 11.7], [-6.13, -11.76, 12.62], [-9.19, -7.74, 12.62], [-6.13, -5.33, 13.41], [-9.19, -10.99, 14.2], [-6.13, -8.58, 15.0], [-9.19, -4.55, 15.0], [-6.13, -2.15, 15.79], [-6.13, -11.84, 16.59], [-9.19, -9.43, 17.38], [-6.13, -5.41, 17.39], [-9.19, -3.0, 18.18], [-6.13, -8.65, 18.97], [-9.19, -6.25, 19.77], [-6.13, -2.22, 19.77], [-6.13, -11.9, 20.56], [-9.19, -9.51, 21.36], [-6.13, -7.1, 22.15], [-9.19, -3.08, 22.15], [-6.13, -0.67, 22.95], [-9.19, -6.32, 23.74], [-6.13, -3.92, 24.53], [-6.13, -11.98, 24.54], [-9.3, -9.58, 25.31], [-6.01, -7.45, 25.81], [-9.11, -4.55, 27.18], [-6.34, -0.42, 27.47], [-6.33, -10.48, 27.97], [-6.32, -3.56, 29.02], [-10.05, -0.37, 29.65], [-9.46, -9.46, 29.59], [-6.58, -7.01, 29.45], [-3.08, -4.62, 7.36], [-12.26, -1.07, 7.53], [-12.26, -9.49, 7.68], [-3.06, -7.75, 8.81], [-3.07, -1.23, 9.31], [-3.06, -10.81, 10.39], [-12.26, -6.74, 10.15], [-3.06, -4.5, 11.14], [-12.26, -2.13, 11.7], [-12.26, -11.76, 12.62], [-3.06, -7.74, 12.62], [-12.26, -5.33, 13.41], [-3.06, -10.99, 14.2], [-12.26, -8.58, 15.0], [-3.06, -4.55, 15.0], [-12.26, -2.15, 15.79], [-12.26, -11.84, 16.59], [-3.06, -9.43, 17.38], [-12.26, -5.41, 17.39], [-3.06, -3.0, 18.18], [-12.26, -8.65, 18.97], [-3.06, -6.25, 19.77], [-12.26, -2.22, 19.77], [-12.26, -11.9, 20.56], [-3.06, -9.51, 21.36], [-12.26, -7.1, 22.15], [-3.06, -3.08, 22.15], [-12.26, -0.67, 22.95], [-3.06, -6.32, 23.74], [-12.26, -3.92, 24.53], [-12.26, -11.98, 24.54], [-2.88, -9.6, 25.1], [-12.41, -7.0, 25.79], [-3.12, -5.32, 28.79], [-12.34, -0.84, 26.81], [-12.31, -10.14, 27.24], [-12.07, -3.89, 28.74], [-3.02, -1.87, 29.19], [-3.11, -9.79, 28.89], [-11.78, -7.35, 29.1], [-13.03, -11.55, 43.09], [-10.57, -10.75, 43.01], [-6.99, -3.65, 42.78], [-12.15, -8.79, 42.11], [-9.18, -2.62, 41.7], [-6.75, -1.68, 41.5], [-10.61, -0.62, 41.02], [-11.32, -11.86, 40.63], [-14.14, -10.27, 40.2], [-11.8, -9.46, 39.73], [-7.99, -2.29, 39.5], [-5.55, -1.37, 39.08], [-10.19, -1.27, 38.59], [-7.73, -0.34, 38.18], [-14.68, -11.32, 37.92], [-12.35, -10.49, 37.48], [-7.51, -2.87, 37.04], [-5.16, -2.05, 36.61], [-9.07, -0.92, 36.32], [-9.67, -12.09, 35.9], [-14.32, -11.96, 35.43], [-11.86, -11.05, 35.01], [-8.06, -3.89, 34.76], [-5.7, -3.09, 34.28], [-8.55, -1.46, 33.87], [-6.19, -0.68, 33.42], [-13.12, -11.61, 33.02], [-10.66, -10.71, 32.82], [-7.67, -4.51, 32.33], [-12.82, -9.65, 31.7], [-9.2, -2.58, 31.57], [-6.73, -1.88, 31.27], [-9.2, -8.53, 43.09], [-6.74, -7.73, 43.01], [-3.16, -0.63, 42.78], [-8.32, -5.77, 42.11], [-8.41, -11.68, 41.7], [-5.98, -10.75, 41.5], [-9.84, -9.68, 41.02], [-7.49, -8.84, 40.63], [-10.31, -7.25, 40.2], [-7.97, -6.44, 39.73], [-7.23, -11.36, 39.5], [-4.78, -10.43, 39.08], [-9.42, -10.34, 38.59], [-6.96, -9.4, 38.18], [-10.85, -8.3, 37.92], [-8.52, -7.46, 37.48], [-6.74, -11.93, 37.04], [-4.4, -11.12, 36.61], [-8.31, -9.99, 36.31], [-5.84, -9.07, 35.89], [-10.49, -8.95, 35.43], [-8.05, -8.03, 35.0], [-4.25, -0.84, 34.79], [-1.9, -0.04, 34.31], [-7.81, -10.53, 33.81], [-5.44, -9.73, 33.41], [-9.32, -8.57, 33.0], [-6.87, -7.67, 32.83], [-3.84, -1.5, 32.43], [-9.09, -6.59, 31.66], [-8.44, -11.73, 31.46], [-6.03, -10.78, 31.15], [-5.37, -5.51, 43.09], [-2.91, -4.7, 43.01], [-14.65, -9.69, 42.78], [-4.49, -2.75, 42.11], [-4.58, -8.66, 41.7], [-2.15, -7.73, 41.5], [-6.01, -6.66, 41.02], [-3.66, -5.82, 40.63], [-6.48, -4.23, 40.2], [-4.14, -3.42, 39.73], [-3.4, -8.33, 39.5], [-13.21, -7.41, 39.08], [-5.59, -7.32, 38.59], [-3.13, -6.38, 38.18], [-7.02, -5.28, 37.92], [-4.69, -4.44, 37.48], [-2.91, -8.91, 37.04], [-12.82, -8.09, 36.62], [-4.48, -6.97, 36.33], [-2.0, -6.03, 35.95], [-6.65, -5.94, 35.42], [-4.2, -5.02, 35.02], [-3.51, -9.92, 34.79], [-13.39, -9.11, 34.31], [-3.95, -7.52, 33.88], [-13.84, -6.65, 33.55], [-5.43, -5.61, 32.98], [-2.99, -4.65, 32.85], [-3.1, -10.51, 32.41], [-5.04, -3.66, 31.71], [-4.65, -8.55, 31.5], [-2.22, -7.8, 31.53], [-1.54, -2.49, 43.09], [-11.34, -1.68, 43.01], [-10.82, -6.67, 42.78], [-3.72, -11.81, 42.11], [-13.01, -5.64, 41.7], [-10.58, -4.71, 41.5], [-2.18, -3.64, 41.02], [-12.09, -2.8, 40.63], [-2.65, -1.21, 40.2], [-0.31, -0.4, 39.73], [-11.82, -5.31, 39.5], [-9.38, -4.39, 39.08], [-1.76, -4.3, 38.59], [-11.56, -3.36, 38.18], [-3.19, -2.26, 37.92], [-0.86, -1.42, 37.48], [-11.34, -5.89, 37.04], [-8.99, -5.07, 36.6], [-12.89, -3.94, 36.32], [-10.42, -3.02, 35.89], [-2.82, -2.9, 35.43], [-12.62, -1.98, 35.0], [-11.9, -6.88, 34.81], [-9.56, -6.09, 34.28], [-12.38, -4.47, 33.84], [-10.01, -3.69, 33.45], [-1.6, -2.55, 32.98], [-11.41, -1.64, 32.82], [-11.58, -7.49, 32.43], [-1.33, -0.54, 31.73], [-13.15, -5.57, 31.5], [-10.72, -4.64, 31.21]], "largest_force_eV_per_A": 0.024}, "notes_on_the_results": {"warnings": ["Spin–orbit coupling may close or invert K₃Bi's gap, so its edges may be out by a few tenths of an eV.", "The Fermi level has reached r²SCAN's own conduction band, whose carriers hold it back, so the barriers are less sure. The edges are read just behind the relaxed atoms.", "A negative barrier's size isn't reliable, since the edges were corrected after the charge had settled, and the k-mesh misses the band's extremum. It means that there is little or no barrier, and that the other is about the gap.", "The joined cell has rearranged, moving an atom of K in K₃Bi by 2.0 Å, and another search could end elsewhere.", "The comparison with measurements had no search of the whole zone, and took every spin–orbit shift from r²SCAN, so it doesn't test how the edges of K₃Bi are found here."]}, "run_times": ["structure search with the learned potential PET-MAD and D3 (208 atoms): 380 s on 16 vCPUs (Intel Xeon).", "r²SCAN+rVV10 potentials and edges of a bulk crystal in our DFT code (8 atoms): 8 s on 16 vCPUs (AMD EPYC).", "HSE06 band edges of a bulk crystal in our DFT code (8 atoms): 17 s on 16 vCPUs (AMD EPYC).", "r²SCAN+rVV10 relaxation of a slab in our DFT code, 7 runs (80 to 208 atoms): 98 to 1,337 s each on 16 vCPUs (AMD EPYC, Intel Xeon).", "r²SCAN+rVV10 single point of a slab in our DFT code, 3 runs (208 atoms): 471 to 946 s each on 60 vCPUs (AMD EPYC, Intel Xeon).", "r²SCAN+rVV10 single point of a slab in our DFT code, 4 runs (80 to 128 atoms): 81 to 268 s each on 16 vCPUs (AMD EPYC).", "HSE06 band edges of K₃Bi, at listed points and over the zone, in our DFT code (8 atoms): 13 s on 16 vCPUs (Intel Xeon).", "HSE06 band edges of K₃Bi over the zone, without and with spin–orbit coupling, each started from r²SCAN, in our DFT code (8 atoms): 55 s on 16 vCPUs (Intel Xeon)."]}